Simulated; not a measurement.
{"formula": "Y3Pt7Ge2", "space_group": "Cmmm", "property": "plasma frequency and Fermi velocity", "method": {"name": "r²SCAN", "program": "The DFT code and BoltzTraP2 26.3.1", "known_error": "In our tests on 28 metals, its plasma frequencies missed the measured ones by 13% in the median and were mostly too high, most of all in the magnets Fe and FeSn, at 1.7 and 2.6 times the measured."}, "notes": ["BoltzTraP2 interpolated the bands from 440 irreducible k-points. The sums over the Fermi surface are at 300 K, without spin–orbit coupling. The plasma frequency is Drude's, unscreened. All electrons are taken to have one mean free path λ, which isn't calculated. Correlations that make electrons heavier are left out."], "values": {"plasma_frequency_eV": 3.44, "rms_fermi_velocity_1e5_m_per_s": 4.79, "resistivity_times_mean_free_path_1e-16_ohm_m2": 21.3, "lowest_plasma_frequency_eV": 2.8, "highest_plasma_frequency_eV": 3.81, "resistivity_times_mean_free_path_along_best_axis_1e-16_ohm_m2": 17.8, "resistivity_times_mean_free_path_along_worst_axis_1e-16_ohm_m2": 34.0}, "structure": {"cell": {"a": 4.132, "b": 27.032, "c": 3.985}, "sites": [["Y", "2a", 0, 0, 0], ["Y", "4i", 0, 0.1825, 0], ["Pt", "2c", 0.5, 0, 0.5], ["Pt", "4i", 0, 0.4215, 0], ["Pt", "4j", 0, 0.0802, 0.5], ["Pt", "4j", 0, 0.2804, 0.5], ["Ge", "4j", 0, 0.3691, 0.5]], "relaxed_in": "r²SCAN", "starting_structure": "a guess, made by putting other elements into another crystal's structure, and relaxing or resizing it with learned potentials"}, "ground_state": {"method": "r²SCAN", "program": "dft", "energy_above_hull_meV_per_atom": 0, "magnetic_order": "none"}, "notes_on_the_results": {"notes": ["The plasma frequency is 3.81 eV along c, 3.63 along a and 2.80 along b, with a root mean square of 3.44. On their own k-mesh, these sums have 0.37 states per eV and atom at the Fermi level.", "The resistivity times λ is 17.8 × 10⁻¹⁶ Ω m² along c, 18.0 along a and 34.0 along b, with a harmonic mean of 21.3."]}, "run_times": {"this_property": ["r²SCAN single point with band energies, 5 runs (12 atoms, 196 k-points): from 16 s (bands at 80 k-points) to 33 s (bands at 440 k-points) on 16 vCPUs (AMD EPYC), summing to 2.0 min.", "BoltzTraP2, band interpolation and Boltzmann transport, 3 runs (12 atoms, 10 bands): from 6 s (80 irreducible k-points) to 8 s (440 irreducible k-points) on 4 vCPUs (AMD EPYC), summing to 21 s.", "Together these used 33 vCPU-minutes."]}}